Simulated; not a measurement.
{"series": "The 180° wall on (11-20), the armchair inversion boundary, in ZnO alloyed with Mg, in arrangement 1", "what_changes": "the share of its Zn that is replaced", "about": "These values are gathered from the members' own records, and the series may have further members that aren't given here. A pair of members is compared in the methods that have both. The methods disagree on it if two put it in opposite orders, each by more than any stated margin, and it's otherwise too close to tell if one is within that margin. Signs are counted likewise. A percentage is null where the mean size is within the margin. Agreement between methods doesn't show that they're right.", "quantities": [{"quantity": "the wall's energy, in mJ/m²", "methods_and_checks": ["Plane-wave PAW DFT at 0 K in the DFT code. The structures are r²SCAN+rVV10's, and the other methods are single points on those, scaled to their own lattices. No directly measured wall energy was found to check these against."], "members": [{"member": "8.3%", "r²SCAN+rVV10": 209.0, "r²SCAN": 190.0, "PBEsol": 184.0, "LDA": 213.0, "HSE06": 166.0}, {"member": "16.7%", "r²SCAN+rVV10": 205.0, "r²SCAN": 187.0, "PBEsol": 181.0, "LDA": 208.0, "HSE06": 164.0}, {"member": "25.0%", "r²SCAN+rVV10": 199.0, "r²SCAN": 182.0, "PBEsol": 177.0, "LDA": 202.0, "HSE06": 160.0}, {"member": "33.3%", "r²SCAN+rVV10": 196.0, "r²SCAN": 179.0, "PBEsol": 175.0, "LDA": 199.0, "HSE06": 159.0}, {"member": "41.7%", "r²SCAN+rVV10": 192.0, "r²SCAN": 176.0, "PBEsol": 171.0, "LDA": 195.0, "HSE06": 157.0}, {"member": "50.0%", "r²SCAN+rVV10": 187.0, "r²SCAN": 172.0, "PBEsol": 168.0, "LDA": 190.0, "HSE06": 154.0}], "agreement": {"margin": 10.0, "all methods": {"on_each_member's_sign": {"agree": 6, "disagree": 0}, "on_each_pair's_order": {"agree": 1, "disagree": 0, "too_close_to_tell": 14}}, "r²SCAN against r²SCAN+rVV10": {"on_each_member's_sign": {"agree": 6, "disagree": 0}, "on_each_pair's_order": {"agree": 5, "disagree": 0, "too_close_to_tell": 10}, "mean_difference": -17.0, "mean_absolute_difference_as_percent_of_the_mean_size": 8.6, "mean_absolute_difference_in_changes_between_members_as_percent_of_their_mean_size": 17.1}, "PBEsol against r²SCAN+rVV10": {"on_each_member's_sign": {"agree": 6, "disagree": 0}, "on_each_pair's_order": {"agree": 3, "disagree": 0, "too_close_to_tell": 12}, "mean_difference": -22.0, "mean_absolute_difference_as_percent_of_the_mean_size": 11.1, "mean_absolute_difference_in_changes_between_members_as_percent_of_their_mean_size": 26.3}, "LDA against r²SCAN+rVV10": {"on_each_member's_sign": {"agree": 6, "disagree": 0}, "on_each_pair's_order": {"agree": 6, "disagree": 0, "too_close_to_tell": 9}, "mean_difference": 3.17, "mean_absolute_difference_as_percent_of_the_mean_size": 1.6, "mean_absolute_difference_in_changes_between_members_as_percent_of_their_mean_size": 3.3}, "HSE06 against r²SCAN+rVV10": {"on_each_member's_sign": {"agree": 6, "disagree": 0}, "on_each_pair's_order": {"agree": 1, "disagree": 0, "too_close_to_tell": 14}, "mean_difference": -38.0, "mean_absolute_difference_as_percent_of_the_mean_size": 19.2, "mean_absolute_difference_in_changes_between_members_as_percent_of_their_mean_size": 46.1}}}, {"quantity": "the mean barrier to one step of the wall, in mJ/m²", "methods_and_checks": ["Plane-wave PAW DFT at 0 K in the DFT code. The structures are r²SCAN+rVV10's, and the other methods are single points on those, scaled to their own lattices. These barriers are for a periodic cell, and none has been checked against a measurement. In AlN eight defects' effects on one changed by 100% of their mean size, on average, in a cell of twice the area. The wall was held flat, so that all the rows of atoms in one plane reverse together. A wall that moves row by row meets lower barriers."], "members": [{"member": "8.3%", "r²SCAN+rVV10": 131.0, "r²SCAN": 129.0, "PBEsol": 128.0, "LDA": 143.0, "HSE06": 128.0}, {"member": "16.7%", "r²SCAN+rVV10": 126.0, "r²SCAN": 125.0, "PBEsol": 123.0, "LDA": 137.0, "HSE06": 125.0}, {"member": "25.0%", "r²SCAN+rVV10": 120.0, "r²SCAN": 118.0, "PBEsol": 114.0, "LDA": 127.0, "HSE06": 119.0}, {"member": "33.3%", "r²SCAN+rVV10": 119.0, "r²SCAN": 119.0, "PBEsol": 114.0, "LDA": 126.0, "HSE06": 120.0}, {"member": "41.7%", "r²SCAN+rVV10": 129.0, "r²SCAN": 128.0, "PBEsol": 123.0, "LDA": 136.0, "HSE06": 129.0}, {"member": "50.0%", "r²SCAN+rVV10": 121.0, "r²SCAN": 121.0, "PBEsol": 114.0, "LDA": 126.0, "HSE06": 122.0}], "agreement": {"margin": 10.0, "all methods": {"on_each_member's_sign": {"agree": 6, "disagree": 0}, "on_each_pair's_order": {"agree": 0, "disagree": 0, "too_close_to_tell": 15}}, "r²SCAN against r²SCAN+rVV10": {"on_each_member's_sign": {"agree": 6, "disagree": 0}, "on_each_pair's_order": {"agree": 1, "disagree": 0, "too_close_to_tell": 14}, "mean_difference": -1.0, "mean_absolute_difference_as_percent_of_the_mean_size": 0.8, "mean_absolute_difference_in_changes_between_members_as_percent_of_their_mean_size": null}, "PBEsol against r²SCAN+rVV10": {"on_each_member's_sign": {"agree": 6, "disagree": 0}, "on_each_pair's_order": {"agree": 2, "disagree": 0, "too_close_to_tell": 13}, "mean_difference": -5.0, "mean_absolute_difference_as_percent_of_the_mean_size": 4.0, "mean_absolute_difference_in_changes_between_members_as_percent_of_their_mean_size": null}, "LDA against r²SCAN+rVV10": {"on_each_member's_sign": {"agree": 6, "disagree": 0}, "on_each_pair's_order": {"agree": 2, "disagree": 0, "too_close_to_tell": 13}, "mean_difference": 8.17, "mean_absolute_difference_as_percent_of_the_mean_size": 6.6, "mean_absolute_difference_in_changes_between_members_as_percent_of_their_mean_size": null}, "HSE06 against r²SCAN+rVV10": {"on_each_member's_sign": {"agree": 6, "disagree": 0}, "on_each_pair's_order": {"agree": 0, "disagree": 0, "too_close_to_tell": 15}, "mean_difference": -0.5, "mean_absolute_difference_as_percent_of_the_mean_size": 0.9, "mean_absolute_difference_in_changes_between_members_as_percent_of_their_mean_size": null}}}]}